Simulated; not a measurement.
{"material": "Pmmm KAuO₂(011) on P4₂/mnm NiF₂(110)", "family": "junctions of semiconductors and insulators", "design": {"substrate": "NiF2", "film": "KAuO2", "fit": 1}, "method": "One abrupt interface between two stoichiometric slabs in vacuum, at 0 K, with the film strained to the substrate. Indices are on the axes of each space group's standard setting. Each crystal was relaxed beforehand in r²SCAN+rVV10 in VASP. The learned potential PET-MAD ranked its faces and endings, and with D3 chose the arrangement, and but for magnetic metals and some other magnets set the film's thinning and inner displacements and each slab's far face, which DFT holds as they are. r²SCAN+rVV10 in our DFT code (PAW, 480 eV, dipole correction) relaxed up to 6 Å on each side of the interface, and the same atoms of each slab alone, for up to three pairs of endings. The values are those of the pair with the highest work of separation less the cost of its two cuts, which is the potential's less what the bare slabs gain in DFT. Band edges are those of the unstrained bulk crystals in HSE06, plus any spin–orbit shift from r²SCAN in VASP, lined up by the atoms' potentials in each slab's middle, and followed to the interface along any field there.", "check_against_measurements": {"summary": "The valence offsets were compared with published measurements on 103 pairs, whatever face was measured, and the conduction offsets on 40, many of them derived from measured gaps. They were 0.91 and 0.93 eV off (root mean square). Half of the valence offsets were within 0.38 eV, but 19 missed by over 1 eV, and the worst by 3.9 eV. Sorted afterwards, those with a face that is said to be made neutral by a partly filled plane, or with a warning of a field, did no better than predicting no change, and those with a gap of over 6 eV were about 1.2 eV off. The work and the dipole are unchecked. About a fifth of the library was added after this comparison: most of its magnets, ordered alloys and semimetals, every crystal of over 24 atoms, and those with Pr, Nd or a noble gas.", "properties": {"valence offset": {"bar": "missed, with a mean error in a change of 0.92 eV, against a bar of 0.35 and 1.76 for predicting no change", "least_change_taken_as_resolved": "0.95 eV"}, "conduction offset": {"bar": "missed, with a mean error in a change of 0.70 eV, against a bar of 0.35 and 1.42 for predicting no change", "least_change_taken_as_resolved": "0.95 eV"}}}, "warnings": ["HSE06 can miss a magnet's gap by over 1 eV. It makes those of iron(III)'s and chromium(III)'s oxides too wide, and those of manganese(II)'s compounds too narrow.", "Nothing tests how far the two crystals would react in time, or whether this interface could be grown. Other faces, endings or oxygen contents can give very different values."], "substrate": {"formula": "NiF2", "space_group": "P4_2/mnm", "lattice_lengths_A": [4.618, 4.618, 3.058], "face": "(110)", "cells_in_the_ending": 1, "outer_planes_before_relaxing": "F, Ni₂F₂ at 1.3 Å, F at 2.6 Å", "on_the_relaxed_bare_face": "each element's outermost atom lies at a depth of 0.0 Å for F and 1.2 Å for Ni", "space_group_note": "The group is that without the spins. The cell was relaxed in a magnetic order of lower symmetry.", "hse06_gap_eV": 5.99, "r2scan_rvv10_gap_without_spin_orbit_coupling_eV": 3.04, "spin_orbit_coupling_included": false, "bare_ionisation_energy_eV": 9.37, "bare_electron_affinity_eV": 3.39}, "film": {"formula": "KAuO2", "space_group": "Pmmm", "lattice_lengths_A": [3.025, 3.519, 5.806], "face": "(011)", "cells_in_the_ending": 1, "outer_planes_before_relaxing": "O, KAu at 0.7 Å, O at 1.4 Å", "on_the_relaxed_bare_face": "each element's outermost atom lies at a depth of 0.0 Å for O, 0.6 Å for Au and 0.6 Å for K", "note": "The lattice lengths are the unstrained crystal's, and the bare levels the strained film's.", "hse06_gap_eV": 2.9, "r2scan_rvv10_gap_without_spin_orbit_coupling_eV": 1.52, "spin_orbit_coupling_included": true, "bare_ionisation_energy_eV": 6.18, "bare_electron_affinity_eV": 3.28}, "fit": "1 cell of KAuO₂(011) on 1 of NiF₂(110), with [100] along [001], in 20.0 Å² and 68 atoms; the film is strained by +1.1% and −3.8% in the plane and +2.3% along its normal", "values": {"valence_offset_eV": 1.15, "conduction_offset_eV": -1.94, "work_of_separation_J_per_m2": 1.63, "shortest_distance_across_A": 2.01, "interface_dipole_eV": -2.04, "alignment": "straddling (type I), with the lower conduction edge in KAuO₂ and the higher valence edge in KAuO₂"}, "standard_errors": {}, "definitions": {"valence_offset_eV": "The film's valence edge less the substrate's.", "conduction_offset_eV": "The film's conduction edge less the substrate's.", "work_of_separation_J_per_m2": "The energy to part the interface into two relaxed slabs, with the film still strained.", "shortest_distance_across_A": "The shortest distance between an atom of the substrate and one of the film.", "interface_dipole_eV": "How far joining raises the film's levels against the substrate's, from where a common vacuum level puts them."}, "search": ["the learned potential PET-MAD, with D3's dispersion, relaxed 32 placings, and has a work of separation of 1.40 J/m² for this one", "NiF₂ ends, before relaxing and in one cell of its face, in F, Ni₂F₂ at 1.3 Å, F at 2.6 Å", "KAuO₂ ends, before relaxing and in one cell of its face, in O, KAu at 0.7 Å, O at 1.4 Å", "the potential has no spin, and was given Mg in place of Ni"], "other_endings": [], "bonding": "shortest distance across 2.01 Å (O–Ni, the film's atom first); contacts within 1.17 times their covalent radii and 0.7 Å of both atoms' shortest: O–Ni 5.0 per nm² at 2.01 Å, K–F 10.0 per nm² at 2.58–2.59 Å, K–Ni 5.0 per nm² at 3.26 Å", "magnetism": ["bulk NiF₂ is antiferromagnetic, with 1.7 µB on Ni, which came lowest from 7 collinear starts in VASP's r²SCAN before it was relaxed, by 14 meV for each magnetic atom; longer and non-collinear orders weren't tried, and the real crystal's may differ", "in our DFT code's spheres, which differ from VASP's, its magnetic atoms nearest the interface have 1.7 µB on Ni, against 1.7 µB on Ni at the bare face; inside the slab they have 1.7 µB on Ni", "NiF₂'s cells are counted as magnetic ones, and its slab's moments needn't cancel", "with spins started as in the bulk, the joined cell has 0.0 µB, and its parts 0.0"], "moments_of_the_structures_atoms_bohr_magnetons": [-0.09, 1.66, -1.68, 0.04, 0.04, -0.02, -0.02, 1.7, -1.69, 0.03, 0.03, -0.04, -0.04, 1.7, -1.7, 0.04, 0.04, -0.04, -0.04, 1.7, -1.7, 0.04, 0.04, -0.04, -0.04, 1.69, -1.7, 0.04, 0.04, -0.04, -0.04, 1.69, -1.7, 0.04, 0.04, -0.08, -0.0, 0.0, -0.0, -0.0, -0.0, 0.0, -0.0, -0.0, -0.0, 0.0, -0.0, 0.0, -0.0, -0.0, -0.0, -0.0, -0.0, -0.0, -0.0, 0.0, -0.0, -0.0, -0.0, -0.0, -0.0, -0.0, 0.0, 0.0, -0.0, -0.0, 0.0, 0.05], "structure": {"cell_A": [[3.058, 0.0, 0.0], [0.0, 6.531, 0.0], [0.0, 0.0, 56.0]], "symbols": "F Ni Ni F F F F Ni Ni F F F F Ni Ni F F F F Ni Ni F F F F Ni Ni F F F F Ni Ni F F F O K Au O O K Au O O K Au O O K Au O O K Au O O K Au O O K Au O O K Au O", "substrate_atoms": 36, "positions_from_the_learned_potential_A": [[3.06, 0.0, 6.62], [3.06, 3.27, 8.01], [1.53, 6.53, 7.76], [1.53, 2.04, 7.8], [1.53, 4.5, 7.8], [0.0, 6.53, 9.16], [3.06, 3.27, 9.92], [0.0, 6.53, 11.13], [1.53, 3.26, 11.21], [1.53, 5.24, 11.17], [1.53, 1.29, 11.16], [0.0, 3.27, 12.45], [0.0, 0.0, 13.14], [0.0, 3.27, 14.43], [1.53, 0.0, 14.43], [1.53, 1.98, 14.43], [1.53, 4.55, 14.43], [0.0, 0.0, 15.72], [0.0, 3.27, 16.4], [0.0, 0.0, 17.69], [1.53, 3.27, 17.69], [1.53, 5.24, 17.69], [1.53, 1.29, 17.69], [0.0, 3.27, 18.98], [0.0, 0.0, 19.67], [3.06, 3.27, 20.93], [1.53, 6.53, 20.97], [1.53, 1.98, 20.95], [1.53, 4.55, 20.93], [3.06, 6.51, 22.26], [3.05, 3.3, 22.88], [3.05, 0.02, 24.26], [1.52, 3.27, 24.14], [1.52, 5.26, 24.28], [1.52, 1.29, 24.18], [3.05, 3.29, 25.41], [3.02, 2.97, 49.38], [1.5, 5.01, 48.69], [1.5, 1.8, 48.81], [3.02, 0.63, 48.2], [3.02, 4.69, 46.38], [1.49, 0.34, 45.72], [1.49, 3.61, 45.64], [3.02, 2.51, 44.93], [3.02, 6.37, 43.43], [1.49, 2.06, 42.63], [1.49, 5.33, 42.63], [3.02, 4.28, 41.84], [3.02, 1.59, 40.35], [1.49, 3.82, 39.56], [1.49, 0.55, 39.55], [3.02, 6.04, 38.76], [3.02, 3.35, 37.27], [1.49, 5.57, 36.48], [1.49, 2.31, 36.48], [3.02, 1.26, 35.68], [3.02, 5.1, 34.2], [1.49, 0.8, 33.4], [1.49, 4.06, 33.4], [3.02, 3.02, 32.61], [3.03, 0.32, 31.12], [1.51, 2.52, 30.34], [1.51, 5.8, 30.33], [3.03, 4.75, 29.54], [3.05, 1.99, 28.11], [1.52, 4.3, 27.28], [1.52, 1.0, 27.23], [3.05, 0.01, 26.35]], "relaxed_positions_A": [[3.06, 0.0, 6.62], [3.06, 3.27, 8.01], [1.53, 6.53, 7.76], [1.53, 2.04, 7.8], [1.53, 4.5, 7.8], [0.0, 6.53, 9.16], [3.06, 3.27, 9.92], [0.0, 6.53, 11.13], [1.53, 3.26, 11.21], [1.53, 5.24, 11.17], [1.53, 1.29, 11.16], [0.0, 3.27, 12.45], [0.0, 0.0, 13.14], [0.0, 3.27, 14.43], [1.53, 0.0, 14.43], [1.53, 1.98, 14.43], [1.53, 4.55, 14.43], [0.0, 0.0, 15.72], [0.0, 3.27, 16.4], [0.0, 0.0, 17.69], [1.53, 3.27, 17.69], [1.53, 5.24, 17.69], [1.53, 1.29, 17.69], [0.0, 3.27, 18.98], [0.0, 0.0, 19.67], [3.06, 3.26, 20.94], [1.53, 6.52, 20.98], [1.53, 1.97, 20.97], [1.53, 4.55, 20.93], [3.06, 6.5, 22.29], [3.05, 3.3, 22.9], [3.05, 0.02, 24.31], [1.52, 3.27, 24.17], [1.52, 5.25, 24.32], [1.52, 1.3, 24.18], [3.05, 3.28, 25.45], [3.03, 2.98, 49.37], [1.51, 5.01, 48.68], [1.5, 1.81, 48.8], [3.03, 0.64, 48.19], [3.03, 4.69, 46.38], [1.5, 0.35, 45.72], [1.5, 3.61, 45.64], [3.03, 2.52, 44.92], [3.03, 6.38, 43.42], [1.5, 2.07, 42.62], [1.5, 5.34, 42.62], [3.03, 4.29, 41.83], [3.03, 1.6, 40.34], [1.5, 3.83, 39.55], [1.5, 0.56, 39.55], [3.03, 6.05, 38.75], [3.03, 3.36, 37.26], [1.5, 5.58, 36.47], [1.5, 2.31, 36.47], [3.03, 1.27, 35.67], [3.03, 5.11, 34.19], [1.5, 0.8, 33.39], [1.5, 4.07, 33.39], [3.03, 3.03, 32.6], [3.04, 0.32, 31.12], [1.51, 2.52, 30.32], [1.51, 5.8, 30.33], [3.04, 4.75, 29.53], [3.05, 1.97, 28.09], [1.52, 4.32, 27.26], [1.52, 1.02, 27.2], [3.05, 0.02, 26.32]], "largest_force_eV_per_A": 0.035}, "run_times": ["structure search with the learned potential PET-MAD and D3 (68 atoms): 312 s on 16 vCPUs (Intel Xeon).", "r²SCAN+rVV10 potentials and edges of a bulk crystal in our DFT code, 2 runs (4 to 6 atoms): 5 to 6 s each on 16 vCPUs (AMD EPYC).", "HSE06 band edges of a bulk crystal in our DFT code, 2 runs (4 to 6 atoms): 8 to 16 s each on 16 vCPUs (Intel Xeon).", "r²SCAN+rVV10 relaxation of a slab in our DFT code, 3 runs (32 to 68 atoms): 89 to 617 s each on 16 vCPUs (AMD EPYC, Intel Xeon).", "r²SCAN+rVV10 single point of a slab in our DFT code, 3 runs (32 to 68 atoms): 40 to 302 s each on 16 vCPUs (Intel Xeon)."]}